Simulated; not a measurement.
{"subject": "Segregation of Zr to the Σ5 (001) twist boundary of Mo (bcc)", "series": ["Guests at the Σ5 (001) twist boundary of Mo (bcc), in which the guest changes", "Zr at the grain boundaries of Mo (bcc), in which the boundary changes", "Zr at the Σ5 (001) twist boundary of bcc metals, in which the host changes"], "method": "Plane-wave PAW r²SCAN, at a cutoff of 450 eV, with no spin–orbit coupling, zero-point energy or entropy. The periodic cell has 164 sites and one guest for every 0.99 nm² of the boundary, 10.0 Å from its images. Its size is fixed, and its second boundary, whose atoms are held, is 13.1 Å away. The learned potential PET-MAD proposed forms at the boundary from 29 starts. r²SCAN relaxed 7 of those forms, mostly the likeliest to be lowest. The perfect crystal, in a cell of 128 sites, was searched likewise. The starts had the guest both on sites and in holes, and an atom that it replaces goes to the perfect crystal. The boundary has more symmetry than the whole cell, so some of the forms that were relaxed may be near copies. Only the lowest of any that match is listed. A guest beside a vacancy wasn't tried, and a large one may lie lower there. Relaxations ran to 0.015 eV/Å, looser than the program's default, on 4 k-points with a Gaussian smearing of 0.25 eV. Each energy is a single point on 22 k-points, at a smearing of 0.15 eV, with a search for lower electronic states, extrapolated to no smearing. In those the program solves a few k-points and interpolates to the rest, which isn't its default, and the search's trials take a coarser mesh. The other cells' meshes are about as dense. The other methods are such single points on r²SCAN's lowest structures, scaled to their own volume of Mo: PBEsol (300 eV, lengths × 0.9932) and RPBE (300 eV, lengths × 1.008). Neighbours are an element's atoms up to 1.25 times as far as its nearest. A segregation energy is a form's energy less that of the guest's lowest form in the perfect crystal, so a negative one means that the boundary binds it. Whether the guest would dissolve or precipitate isn't tested.", "known_errors": "In our tests on 14 cases in metals, twice the area moved the lowest segregation energy by 0.04 eV on average (6% of the mean size, and at most 0.20 eV), and the change in the work of separation by 0.05 eV on average (5% of the mean size, and at most 0.39 eV). Harder searches on other potentials found a form over 0.05 eV lower, in the bulk or at the boundary, in none of 40 random cases, and on the faces in 1 of 40.", "lab_check": "This sort missed its lab check, of segregation energies in metals. Differences between guests' enthalpies in one metal were off by 0.43 eV, or 139% of their measured size. The median of three of our higher-energy boundaries stood for a polycrystal. Ours is the lowest site's energy at 0 K, while a measurement is made hot, and averages over many sites.", "clean_boundary": {"method": "r²SCAN", "crystal": "bcc", "sigma": 5, "disorientation_deg": 36.87, "energy_J_m2": 2.285, "excess_volume_A": 0.18, "work_of_separation_J_m2": 4.71, "roomiest_hole_radius_A": 2.09, "roomiest_hole_radius_in_the_bulk_A": 1.76, "repeat_in_coincidence_cells": 1, "found_by": "A search of 1,030 trials on interatomic potentials, ranked by the learned PET-MAD, varied the grains' slide, the boundary's number of atoms and its repeat, at the crystal's composition. r²SCAN relaxed the lowest candidates, and this is the lowest of those that ended soundly, or the simplest that ties with it. Another form lies within 3% of its energy."}, "in_the_perfect_crystal": [{"form": "in place of Mo", "r²SCAN": {"site_without_the_guest": {"neighbours": "14 Mo at a mean 2.91 Å", "Voronoi_volume_A3": 15.6}, "guest_to_neighbours_A": {"Mo": [2.78, 2.78, 2.78, 2.78, 2.78, 2.78, 2.78, 2.78, 3.17, 3.17, 3.17, 3.17, 3.17, 3.17]}, "guest_Voronoi_volume_A3": 16.4, "largest_move_of_the_host_A": 0.05, "guest_Bader_charge_e": 1.2}}], "at_the_boundary": [{"form": "in place of Mo, on the plane (the roomiest site)", "r²SCAN": {"site_without_the_guest": {"neighbours": "12 Mo at a mean 2.93 Å", "Voronoi_volume_A3": 17.3}, "guest_to_neighbours_A": {"Mo": [2.75, 2.75, 2.91, 2.91, 2.95, 2.96, 2.97, 2.98, 3.04, 3.04, 3.26, 3.26]}, "guest_Voronoi_volume_A3": 18.4, "largest_move_of_the_host_A": 0.11, "guest_Bader_charge_e": 1.3, "segregation_energy_eV": -0.63}}, {"form": "in place of Mo, 1.7 Å from the plane", "r²SCAN": {"site_without_the_guest": {"neighbours": "9 Mo at a mean 2.83 Å", "Voronoi_volume_A3": 17.0}, "guest_to_neighbours_A": {"Mo": [2.7, 2.71, 2.75, 2.83, 2.97, 2.99, 3.0, 3.1, 3.15, 3.15, 3.16, 3.33, 3.34]}, "guest_Voronoi_volume_A3": 18.2, "largest_move_of_the_host_A": 0.26, "guest_Bader_charge_e": 1.24, "segregation_energy_eV": -0.37}}, {"form": "in place of Mo, 1.9 Å from the plane", "r²SCAN": {"site_without_the_guest": {"neighbours": "11 Mo at a mean 2.83 Å", "Voronoi_volume_A3": 15.9}, "guest_off_that_site_A": 0.37, "guest_to_neighbours_A": {"Mo": [2.55, 2.68, 2.81, 2.91, 2.98, 2.98, 3.03, 3.06, 3.07, 3.1]}, "guest_Voronoi_volume_A3": 18.3, "largest_move_of_the_host_A": 0.58, "guest_Bader_charge_e": 1.17, "segregation_energy_eV": 0.06}}, {"form": "in place of Mo, 1.9 Å from the plane (the tightest site)", "r²SCAN": {"site_without_the_guest": {"neighbours": "13 Mo at a mean 2.87 Å", "Voronoi_volume_A3": 15.3}, "guest_to_neighbours_A": {"Mo": [2.73, 2.73, 2.79, 2.8, 2.8, 2.8, 2.8, 2.81, 3.12, 3.12, 3.21, 3.25, 3.25]}, "guest_Voronoi_volume_A3": 16.8, "largest_move_of_the_host_A": 0.36, "guest_Bader_charge_e": 1.13, "segregation_energy_eV": 0.27}}], "lowest_form": {"segregation_energy_eV": {"r²SCAN": -0.63, "PBEsol": -0.53, "RPBE": -0.55}, "agreement": "The methods agree on the sign. In r²SCAN, PBEsol and RPBE the boundary binds the guest. They span 0.10 eV, or 16% of the largest."}, "cohesion": {"method": "The cell is parted at the weakest cut that was found for the clean boundary (others may be as weak) by 13 Å of vacuum, with a dipole correction, and relaxed. The change in the work of separation is the guest's energy on the faces less that in its lowest form at the boundary (Rice and Wang's measure), so a positive one strengthens it and a negative one embrittles it. This is ideal brittle parting, with no plasticity, and it matters only as far as the guest gathers there. r²SCAN relaxed 6 of the potential's forms on the faces.", "lab_check": "This sort passed its lab check, of the sign of a guest's effect on cohesion in metals. Most of those measurements are loose, and the size of the change is unchecked.", "doubts": ["Some of these results are doubtful; see the notes after them."], "with_the_guest_in_its_lowest_form_on_or_just_under_either_face": {"form": "in place of Mo, 1.1 Å beneath the outermost plane of a face, though open to the vacuum", "r²SCAN": {"site_without_the_guest": {"neighbours": "5 Mo at a mean 2.67 Å"}, "guest_off_that_site_A": 0.4, "guest_to_neighbours_A": {"Mo": [2.86, 2.86, 2.86, 2.86, 3.27, 3.27, 3.27, 3.27, 3.33]}, "largest_move_of_the_host_A": 0.49, "guest_Bader_charge_e": 1.05, "change_in_work_function_eV": -0.08, "segregation_energy_eV": -1.22}, "change_in_work_of_separation_eV_per_guest": {"r²SCAN": -0.58, "PBEsol": -0.67, "RPBE": -0.52}, "at_this_coverage": {"r²SCAN": {"J_m2": -0.09, "percent_of_the_clean_work": -2.0}}, "agreement": "The methods agree on the sign. In r²SCAN, PBEsol and RPBE it lowers the work of separation of the boundary. They span 0.15 eV, or 22% of the largest."}, "with_the_guest_left_where_that_cut_finds_it": {"form": "in place of Mo, 1.0 Å beneath the outermost plane of a face, though open to the vacuum", "r²SCAN": {"site_without_the_guest": {"neighbours": "8 Mo at a mean 2.79 Å"}, "guest_off_that_site_A": 0.42, "guest_to_neighbours_A": {"Mo": [2.74, 2.88, 2.91, 2.93, 2.93, 3.11, 3.11, 3.2, 3.25, 3.42]}, "largest_move_of_the_host_A": 0.49, "guest_Bader_charge_e": 1.19, "change_in_work_function_eV": -0.02, "segregation_energy_eV": -1.16}, "change_in_work_of_separation_eV_per_guest": {"r²SCAN": -0.53, "PBEsol": -0.57, "RPBE": -0.46}, "at_this_coverage": {"r²SCAN": {"J_m2": -0.09, "percent_of_the_clean_work": -1.8}}, "agreement": "The methods agree on the sign. In r²SCAN, PBEsol and RPBE it lowers the work of this parting, which isn't the easiest. They span 0.11 eV, or 19% of the largest."}, "notes_on_the_results": {"doubts": ["The host's moves on the faces count from a stored cell, which moves by up to 0.5 Å with no guest."]}}, "structure": {"about": "The lowest form at the boundary, relaxed in r²SCAN, in Å, from the guest outwards. The boundary is normal to z.", "cell": [[9.964, 0.0, 0.0], [0.0, 9.964, 0.0], [-1.984, 1.984, 26.197]], "atoms": "Zr 0.00 0.00 0.00; Mo 1.64 -0.92 2.01; Mo -0.92 1.64 -2.01; Mo 0.58 2.05 1.99; Mo 2.04 0.57 -2.00; Mo -2.90 0.36 -0.41; Mo 0.36 -2.91 0.40; Mo -1.53 -1.83 1.78; Mo -1.82 -1.53 -1.79; Mo 2.83 1.03 0.39; Mo 1.03 2.84 -0.39; Mo -2.34 1.18 1.93; Mo 1.18 -2.35 -1.93; Mo -0.39 0.06 3.43; Mo 0.06 -0.39 -3.44; Mo -1.77 3.08 0.06; Mo 3.09 -1.78 -0.06; Mo 2.64 1.09 3.42; Mo 1.09 2.64 -3.42; Mo 0.56 -2.91 3.42; Mo -2.92 0.56 -3.42; Mo -2.16 -3.97 0.37; Mo -3.97 -2.16 -0.38; Mo -1.40 3.09 3.43; Mo 3.09 -1.40 -3.43; Mo -3.39 -0.92 3.41; Mo -0.92 -3.39 -3.42; Mo 4.73 -0.07 1.73; Mo 2.67 -3.82 1.93; Mo 3.25 3.44 -1.74; Mo 3.45 3.23 1.74; Mo -3.81 2.67 -1.94; Mo -0.08 4.74 -1.73; Mo -4.64 2.15 0.38; Mo 2.15 -4.65 -0.39; Mo 4.92 -0.26 -1.74; Mo -0.27 4.92 1.74; Mo 3.58 -1.89 3.43; Mo -1.89 3.58 -3.43; Mo 1.59 -0.91 5.03; Mo -0.91 1.59 -5.03; Mo 0.60 2.07 5.02; Mo 2.07 0.60 -5.02; Mo -1.40 -1.91 4.96; Mo -1.91 -1.40 -4.97; Mo 1.59 4.07 3.42; Mo 4.07 1.59 -3.43; Mo -3.38 4.07 1.94; Mo 4.07 -3.38 -1.95; Mo -2.39 1.08 5.00; Mo 1.08 -2.39 -5.00; Mo -2.35 -3.90 3.41; Mo -3.90 -2.35 -3.41; Mo -4.46 -3.01 1.92; Mo -3.02 -4.47 -1.92; Mo -4.41 2.07 3.39; Mo 2.06 -4.42 -3.39; Mo -0.40 0.08 6.57; Mo 0.08 -0.40 -6.57; Mo 4.60 0.08 4.95; Mo 0.08 4.60 -4.95; Mo 3.58 3.07 4.95; Mo 3.07 3.58 -4.96; Mo 2.59 -3.90 5.00; Mo -3.90 2.59 -5.00; Mo 4.98 -4.96 0.02; Mo -0.39 5.06 4.96; Mo 5.06 -0.39 -4.96; Mo 2.59 1.08 6.56; Mo 1.08 2.59 -6.56; Mo 0.59 -2.90 6.55; Mo -2.90 0.59 -6.56; Mo -4.38 -2.91 5.00; Mo -2.91 -4.38 -5.00; Mo -3.39 4.06 5.00; Mo 4.06 -3.39 -5.01; Mo -1.40 3.07 6.56; Mo 3.08 -1.40 -6.56; Mo -3.39 -0.92 6.55; Mo -0.92 -3.39 -6.55; Mo 4.59 5.04 3.43; Mo 5.04 4.59 -3.43; Mo 3.59 -1.91 6.56; Mo -1.91 3.59 -6.56; Mo 1.59 4.07 6.55; Mo 4.07 1.59 -6.56; Mo -2.39 -3.90 6.56; Mo -3.90 -2.39 -6.56; Mo -4.39 2.08 6.54; Mo 2.08 -4.39 -6.55; Mo 1.61 -0.92 8.16; Mo -0.91 1.60 -8.16; Mo -1.40 -1.91 8.10; Mo 0.59 2.08 8.16; Mo 2.08 0.59 -8.16; Mo -1.91 -1.40 -8.11; Mo -2.39 1.08 8.12; Mo 1.08 -2.39 -8.12; Mo 2.59 -3.90 8.12; Mo -3.90 2.59 -8.12; Mo 3.59 3.08 8.10; Mo 3.08 3.58 -8.10; Mo -0.40 5.07 8.11; Mo 5.07 -0.40 -8.11; Mo -4.40 -2.90 8.16; Mo -2.90 -4.40 -8.16; Mo -0.36 0.09 9.71; Mo 0.09 -0.36 -9.71; Mo -3.38 4.07 8.16; Mo 4.07 -3.38 -8.16; Mo -5.38 0.09 8.11; Mo 0.09 -5.38 -8.11; Mo -5.38 5.06 6.56; Mo 5.06 -5.38 -6.57; Mo 2.55 1.08 9.70; Mo 1.08 2.55 -9.70; Mo 0.59 -2.88 9.68; Mo -2.88 0.59 -9.69; Mo -1.40 3.08 9.69; Mo 3.08 -1.40 -9.69; Mo -3.39 -0.93 9.69; Mo -0.93 -3.39 -9.69; Mo 3.58 -1.91 9.69; Mo -1.91 3.58 -9.69; Mo 1.59 4.05 9.69; Mo 4.05 1.59 -9.69; Mo -2.43 -3.91 9.70; Mo -3.91 -2.43 -9.70; Mo -4.39 2.10 9.68; Mo 2.10 -4.39 -9.68; Mo -1.40 -1.91 11.15; Mo -1.91 -1.40 -11.15; Mo -2.46 0.98 11.17; Mo 0.98 -2.46 -11.18; Mo 1.74 -1.06 11.37; Mo -1.06 1.74 -11.37; Mo 0.44 2.23 11.37; Mo 2.23 0.44 -11.37; Mo 3.58 3.07 11.15; Mo 3.08 3.58 -11.15; Mo 2.52 -4.00 11.17; Mo -4.00 2.52 -11.18; Mo -5.35 5.07 9.70; Mo 5.07 -5.35 -9.71; Mo -0.34 5.17 11.17; Mo 5.17 -0.34 -11.18; Mo -5.32 0.19 11.17; Mo 0.19 -5.32 -11.18; Mo -3.24 3.92 11.37; Mo 3.92 -3.24 -11.37; Mo -4.54 -2.75 11.37; Mo -2.75 -4.54 -11.37; Mo -0.16 0.03 12.71; Mo 0.03 -0.16 -12.71; Mo 2.34 1.14 12.71; Mo 1.14 2.34 -12.71; Mo 0.17 -2.83 13.10; Mo -2.97 -0.99 13.10; Mo -2.64 -3.84 12.71; Mo -3.84 -2.64 -12.71; Mo 2.01 3.99 13.10; Mo -4.81 2.15 13.10; Mo -5.14 5.01 12.71; Mo 5.01 -5.14 -12.71"}, "run_times": ["relaxations with the learned potential PET-MAD, which propose the guest's sites, 3 runs (128 to 164 atoms): 69 to 228 s each on 16 vCPUs (AMD EPYC, Intel Xeon).", "r²SCAN relaxation, 4 runs (128 to 129 atoms): 177 to 1,469 s each on 8 vCPUs (AMD EPYC, Intel Xeon).", "r²SCAN single point, with a search for lower electronic states, in the DFT code, 7 runs (128 to 164 atoms): 340 to 2,715 s each on 16 vCPUs (AMD EPYC, AMD EPYC 9755, Intel Xeon).", "PBEsol stresses of the perfect crystal, for its lattice, in the DFT code (1 atoms): 5 s on 16 vCPUs (AMD EPYC).", "PBEsol single point, with a search for lower electronic states, in the DFT code, 2 runs (128 atoms): 144 to 227 s each on 16 vCPUs (AMD EPYC).", "RPBE stresses of the perfect crystal, for its lattice, in the DFT code (1 atoms): 4 s on 16 vCPUs (AMD EPYC).", "RPBE single point, with a search for lower electronic states, in the DFT code, 2 runs (128 atoms): 100 to 154 s each on 16 vCPUs (AMD EPYC, Intel Xeon).", "r²SCAN relaxation, 8 runs (164 atoms): 398 to 1,077 s each on 16 vCPUs (AMD EPYC, AMD EPYC 9755, Intel Xeon).", "r²SCAN relaxation, 14 runs (164 atoms): 20 to 38 s each on one H100.", "r²SCAN single point, with a search for lower electronic states, in the DFT code, 6 runs (164 atoms): 45 to 131 s each on one H100.", "PBEsol single point, with a search for lower electronic states, in the DFT code, 3 runs (164 atoms): 23 to 40 s each on one H100.", "PBEsol single point, with a search for lower electronic states, in the DFT code, 2 runs (164 atoms): 26 to 29 s each on one H200.", "RPBE single point, with a search for lower electronic states, in the DFT code, 3 runs (164 atoms): 30 to 47 s each on one H100.", "RPBE single point, with a search for lower electronic states, in the DFT code, 2 runs (164 atoms): 26 to 32 s each on one H200.", "r²SCAN relaxation (164 atoms): 37 s on one H200.", "r²SCAN single point, with a search for lower electronic states, in the DFT code (164 atoms): 82 s on one H200."]}